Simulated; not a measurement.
{"material": "Pnma GeS(100) on P4₂/mnm SnO₂(110)", "family": "junctions of semiconductors and insulators", "design": {"substrate": "SnO2", "film": "GeS", "fit": 1}, "method": "One abrupt interface between two stoichiometric slabs in vacuum, at 0 K, with the film strained to the substrate. Indices are on the axes of each space group's standard setting. Each crystal was relaxed beforehand in r²SCAN+rVV10 in VASP. The learned potential PET-MAD ranked its faces and endings, and with D3 chose the arrangement, and but for magnetic metals and some other magnets set the film's thinning and inner displacements and each slab's far face, which DFT holds as they are. r²SCAN+rVV10 in our DFT code (PAW, 480 eV, dipole correction) relaxed up to 6 Å on each side of the interface, and the same atoms of each slab alone, for up to three pairs of endings. The values are those of the pair with the highest work of separation less the cost of its two cuts, which is the potential's less what the bare slabs gain in DFT. Band edges are those of the unstrained bulk crystals in HSE06, plus any spin–orbit shift from r²SCAN in VASP, lined up by the atoms' potentials in each slab's middle, and followed to the interface along any field there.", "check_against_measurements": {"summary": "The valence offsets were compared with published measurements on 103 pairs, whatever face was measured, and the conduction offsets on 40, many of them derived from measured gaps. They were 0.91 and 0.93 eV off (root mean square). Half of the valence offsets were within 0.38 eV, but 19 missed by over 1 eV, and the worst by 3.9 eV. Sorted afterwards, those with a face that is said to be made neutral by a partly filled plane, or with a warning of a field, did no better than predicting no change, and those with a gap of over 6 eV were about 1.2 eV off. The work and the dipole are unchecked. About a fifth of the library was added after this comparison: most of its magnets, ordered alloys and semimetals, every crystal of over 24 atoms, and those with Pr, Nd or a noble gas.", "properties": {"valence offset": {"bar": "missed, with a mean error in a change of 0.92 eV, against a bar of 0.35 and 1.76 for predicting no change", "least_change_taken_as_resolved": "0.95 eV"}, "conduction offset": {"bar": "missed, with a mean error in a change of 0.70 eV, against a bar of 0.35 and 1.42 for predicting no change", "least_change_taken_as_resolved": "0.95 eV"}}}, "warnings": ["Nothing tests how far the two crystals would react in time, or whether this interface could be grown. Other faces, endings or oxygen contents can give very different values."], "caution": "Some of these results are doubtful; see the notes after them.", "substrate": {"formula": "SnO2", "space_group": "P4_2/mnm", "lattice_lengths_A": [4.752, 4.752, 3.205], "face": "(110)", "cells_in_the_ending": 1, "outer_planes_before_relaxing": "O, Sn₂O₂ at 1.3 Å, O at 2.6 Å", "on_the_relaxed_bare_face": "each element's outermost atom lies at a depth of 0.0 Å for O and 1.2 Å for Sn", "hse06_gap_eV": 2.85, "r2scan_rvv10_gap_without_spin_orbit_coupling_eV": 1.75, "spin_orbit_coupling_included": true, "bare_ionisation_energy_eV": 9.12, "bare_electron_affinity_eV": 6.26}, "film": {"formula": "GeS", "space_group": "Pnma", "lattice_lengths_A": [10.519, 3.602, 4.409], "face": "(100)", "cells_in_the_ending": 1, "outer_planes_before_relaxing": "GeS, GeS at 2.5 Å", "on_the_relaxed_bare_face": "each element's outermost atom lies at a depth of 0.0 Å for Ge and 0.3 Å for S", "note": "The lattice lengths are the unstrained crystal's, and the bare levels the strained film's.", "hse06_gap_eV": 1.69, "r2scan_rvv10_gap_without_spin_orbit_coupling_eV": 1.3, "spin_orbit_coupling_included": true, "bare_ionisation_energy_eV": 5.15, "bare_electron_affinity_eV": 3.46}, "fit": "4 cells of GeS(100) on 3 of SnO₂(110), with [010] along [1-11], in 64.6 Å² and 188 atoms; the film is strained by +4.3% and −2.5% in the plane and −0.4% along its normal", "values": {"valence_offset_eV": 2.77, "conduction_offset_eV": 1.61, "work_of_separation_J_per_m2": 0.66, "shortest_distance_across_A": 2.01, "interface_dipole_eV": -1.19, "alignment": "staggered (type II), with the lower conduction edge in SnO₂ and the higher valence edge in GeS"}, "standard_errors": {"valence_offset_eV": 0.2, "conduction_offset_eV": 0.2, "interface_dipole_eV": 0.2}, "definitions": {"valence_offset_eV": "The film's valence edge less the substrate's.", "conduction_offset_eV": "The film's conduction edge less the substrate's.", "work_of_separation_J_per_m2": "The energy to part the interface into two relaxed slabs, with the film still strained.", "shortest_distance_across_A": "The shortest distance between an atom of the substrate and one of the film.", "interface_dipole_eV": "How far joining raises the film's levels against the substrate's, from where a common vacuum level puts them.", "standard_errors": "Rough allowances for tied endings, a field in a slab, charge in r²SCAN's bands or a semimetal's gap on the k-mesh. They aren't statistical, and leave out the method's own error."}, "search": ["the learned potential PET-MAD, with D3's dispersion, relaxed 32 placings, and has a work of separation of 0.63 J/m² for this one", "SnO₂ ends, before relaxing and in one cell of its face, in O, Sn₂O₂ at 1.3 Å, O at 2.6 Å", "GeS ends, before relaxing and in one cell of its face, in GeS, GeS at 2.5 Å"], "other_endings": [], "bonding": "shortest distance across 2.01 Å (Ge–O, the film's atom first); contacts within 1.17 times their covalent radii and 0.7 Å of both atoms' shortest: Ge–O 3.1 per nm² at 2.01 Å, S–Sn 1.5 per nm² at 2.54 Å", "structure": {"cell_A": [[3.205, 6.72, 0.0], [-6.41, 6.72, 0.0], [0.0, 0.0, 60.48]], "symbols": "O Sn Sn O O O O Sn Sn O O O O Sn Sn O O O O Sn Sn O O O O Sn Sn O O O O Sn Sn O O O O Sn Sn O O O O Sn Sn O O O O Sn Sn O O O O Sn Sn O O O O Sn Sn O O O O Sn Sn O O O O Sn Sn O O O O Sn Sn O O O O Sn Sn O O O O Sn Sn O O O O Sn Sn O O O O Sn Sn O O O Ge S S Ge Ge S S Ge Ge S S Ge Ge S S Ge Ge S S Ge Ge S S Ge Ge S S Ge Ge S S Ge Ge S S Ge Ge S S Ge Ge S S Ge Ge S S Ge Ge S S Ge Ge S S Ge Ge S S Ge Ge S S Ge Ge S S Ge Ge S S Ge Ge S S Ge Ge S S Ge", "substrate_atoms": 108, "positions_from_the_learned_potential_A": [[3.2, 6.72, 7.58], [-3.21, 10.08, 9.01], [-4.81, 6.72, 8.74], [-1.6, 8.83, 8.75], [-1.6, 11.32, 8.75], [-3.2, 13.44, 10.19], [-3.21, 10.08, 11.01], [-3.2, 6.72, 12.24], [-1.6, 10.08, 12.33], [-4.81, 5.4, 12.29], [-1.6, 8.03, 12.28], [-3.2, 10.08, 13.58], [-3.2, 6.72, 14.33], [-3.2, 10.08, 15.64], [-1.6, 6.72, 15.64], [-1.6, 8.77, 15.64], [-1.6, 11.39, 15.64], [-3.2, 6.72, 16.94], [-3.2, 10.08, 17.69], [-3.2, 6.72, 19.0], [-1.6, 10.08, 19.0], [-4.81, 5.41, 19.0], [-1.6, 8.03, 19.0], [-3.2, 10.08, 20.3], [-3.2, 6.72, 21.05], [-3.21, 10.08, 22.32], [-1.6, 6.72, 22.28], [-1.59, 8.78, 22.38], [-1.6, 11.39, 22.39], [-3.18, 6.73, 23.63], [-3.23, 10.07, 24.36], [-3.19, 6.76, 25.61], [-1.63, 10.1, 25.66], [-4.74, 5.47, 25.79], [-1.57, 8.0, 25.84], [-3.14, 10.13, 26.95], [-0.0, 6.72, 7.58], [-0.0, 3.36, 9.01], [1.6, 6.72, 8.74], [-4.81, 8.83, 8.75], [1.6, 4.6, 8.75], [0.0, 6.72, 10.19], [-0.0, 3.36, 11.01], [-3.2, 13.44, 12.24], [-4.81, 10.08, 12.33], [1.6, 5.4, 12.29], [-4.81, 8.03, 12.28], [-0.0, 3.36, 13.58], [0.0, 0.0, 14.33], [0.0, 3.36, 15.64], [-4.81, 6.72, 15.64], [-4.81, 8.77, 15.64], [1.6, 4.67, 15.64], [0.0, 0.0, 16.94], [0.0, 3.36, 17.69], [0.0, 0.0, 19.0], [-4.81, 10.08, 19.0], [1.6, 5.41, 19.0], [-4.81, 8.03, 19.0], [0.0, 3.36, 20.3], [0.0, 0.0, 21.05], [-0.0, 3.36, 22.36], [-4.83, 6.72, 22.36], [-4.82, 8.77, 22.38], [1.59, 4.67, 22.37], [3.19, 6.72, 23.75], [0.01, 3.4, 24.46], [-6.4, 6.72, 25.87], [-4.77, 10.08, 25.78], [1.55, 5.44, 25.87], [-4.77, 8.01, 25.81], [-0.02, 3.24, 27.06], [-3.21, 6.72, 7.58], [-0.0, 10.08, 9.01], [-1.6, 6.72, 8.74], [-1.6, 2.11, 8.75], [-1.6, 4.6, 8.75], [-3.2, 6.72, 10.19], [-0.0, 10.08, 11.01], [-0.0, 6.72, 12.24], [-1.6, 3.36, 12.33], [-1.6, 5.4, 12.29], [1.6, 8.03, 12.28], [-3.2, 3.36, 13.58], [-0.0, 6.72, 14.33], [-0.0, 10.08, 15.64], [1.6, 6.72, 15.64], [-1.6, 2.05, 15.64], [-1.6, 4.67, 15.64], [-0.0, 6.72, 16.94], [-0.0, 10.08, 17.69], [-0.0, 6.72, 19.0], [-1.6, 3.36, 19.0], [-1.6, 5.41, 19.0], [1.6, 8.03, 19.0], [-0.0, 10.08, 20.3], [-0.0, 6.72, 21.05], [-3.2, 3.36, 22.33], [1.62, 6.72, 22.34], [-1.6, 2.05, 22.4], [-1.6, 4.67, 22.39], [-0.02, 6.71, 23.62], [-3.19, 3.36, 24.42], [0.0, 6.72, 25.59], [-1.62, 3.37, 25.76], [-1.6, 5.46, 25.91], [1.54, 8.01, 25.87], [-3.26, 3.44, 27.03], [-1.79, 4.91, 52.9], [0.45, 5.93, 52.6], [-2.34, 5.09, 50.58], [-2.99, 7.41, 50.28], [-0.67, 4.5, 47.57], [-1.3, 6.82, 47.29], [-4.1, 6.0, 45.22], [-1.86, 7.03, 44.93], [-1.66, 4.96, 42.34], [0.58, 6.0, 42.04], [-2.22, 5.17, 39.99], [-2.86, 7.49, 39.69], [-0.67, 4.5, 37.1], [-1.3, 6.82, 36.81], [-4.1, 6.0, 34.74], [-1.86, 7.03, 34.46], [-1.49, 4.8, 31.81], [0.84, 5.94, 31.43], [-1.93, 5.0, 29.47], [-2.7, 7.29, 29.15], [-0.19, 8.27, 52.9], [-1.15, 2.57, 52.6], [-0.74, 8.45, 50.58], [-1.38, 10.77, 50.28], [0.94, 7.86, 47.57], [-2.9, 3.46, 47.29], [-2.5, 9.36, 45.22], [-3.46, 3.67, 44.93], [-0.06, 8.32, 42.34], [-1.03, 2.64, 42.04], [-0.62, 8.53, 39.99], [-1.25, 10.85, 39.69], [0.94, 7.86, 37.1], [-2.9, 3.46, 36.81], [-2.5, 9.36, 34.74], [-3.46, 3.67, 34.46], [0.05, 8.22, 31.8], [-0.99, 2.5, 31.67], [-0.54, 8.35, 29.45], [-0.89, 10.69, 28.72], [-5.8, 6.59, 52.9], [-3.56, 7.61, 52.6], [-6.35, 6.77, 50.58], [-0.58, 2.37, 50.28], [-4.67, 6.18, 47.57], [-5.31, 8.5, 47.29], [1.51, 7.68, 45.22], [0.55, 1.99, 44.93], [-5.67, 6.64, 42.34], [-3.43, 7.68, 42.04], [-6.23, 6.85, 39.99], [-0.45, 2.45, 39.69], [-4.67, 6.18, 37.1], [-5.31, 8.5, 36.81], [1.51, 7.68, 34.74], [0.55, 1.99, 34.46], [-5.5, 6.35, 32.17], [-3.43, 7.54, 31.4], [-6.26, 6.77, 28.45], [-0.38, 2.49, 28.83], [-4.2, 9.95, 52.9], [-1.95, 10.97, 52.6], [-4.74, 10.13, 50.58], [1.02, 5.73, 50.28], [-3.07, 9.54, 47.57], [-3.7, 11.86, 47.29], [-0.09, 4.32, 45.22], [2.15, 5.35, 44.93], [-4.07, 10.0, 42.34], [-1.83, 11.04, 42.04], [-4.62, 10.21, 39.99], [1.15, 5.81, 39.69], [-3.07, 9.54, 37.1], [-3.7, 11.86, 36.81], [-0.09, 4.32, 34.74], [2.15, 5.35, 34.46], [-4.11, 9.9, 31.75], [-1.87, 10.94, 31.57], [-4.6, 10.1, 29.44], [1.12, 5.69, 29.02]], "relaxed_positions_A": [[3.2, 6.72, 7.58], [-3.21, 10.08, 9.01], [-4.81, 6.72, 8.74], [-1.6, 8.83, 8.75], [-1.6, 11.32, 8.75], [-3.2, 13.44, 10.19], [-3.21, 10.08, 11.01], [-3.2, 6.72, 12.24], [-1.6, 10.08, 12.33], [-4.81, 5.4, 12.29], [-1.6, 8.03, 12.28], [-3.2, 10.08, 13.58], [-3.2, 6.72, 14.33], [-3.2, 10.08, 15.64], [-1.6, 6.72, 15.64], [-1.6, 8.77, 15.64], [-1.6, 11.39, 15.64], [-3.2, 6.72, 16.94], [-3.2, 10.08, 17.69], [-3.2, 6.72, 19.0], [-1.6, 10.08, 19.0], [-4.81, 5.41, 19.0], [-1.6, 8.03, 19.0], [-3.2, 10.08, 20.3], [-3.2, 6.72, 21.05], [-3.21, 10.08, 22.34], [-1.61, 6.73, 22.31], [-1.59, 8.78, 22.35], [-1.6, 11.4, 22.36], [-3.17, 6.74, 23.67], [-3.22, 10.07, 24.35], [-3.18, 6.77, 25.71], [-1.62, 10.11, 25.66], [-4.75, 5.47, 25.73], [-1.54, 8.01, 25.79], [-3.14, 10.11, 26.93], [-0.0, 6.72, 7.58], [-0.0, 3.36, 9.01], [1.6, 6.72, 8.74], [-4.81, 8.83, 8.75], [1.6, 4.6, 8.75], [0.0, 6.72, 10.19], [-0.0, 3.36, 11.01], [-3.2, 13.44, 12.24], [-4.81, 10.08, 12.33], [1.6, 5.4, 12.29], [-4.81, 8.03, 12.28], [0.0, 3.36, 13.58], [0.0, 0.0, 14.33], [0.0, 3.36, 15.64], [-4.81, 6.72, 15.64], [-4.81, 8.77, 15.64], [1.6, 4.67, 15.64], [0.0, 0.0, 16.94], [0.0, 3.36, 17.69], [0.0, 0.0, 19.0], [-4.81, 10.08, 19.0], [1.6, 5.41, 19.0], [-4.81, 8.03, 19.0], [0.0, 3.36, 20.3], [0.0, 0.0, 21.05], [0.0, 3.36, 22.37], [-4.82, 6.72, 22.39], [-4.82, 8.77, 22.35], [1.6, 4.67, 22.34], [3.19, 6.73, 23.73], [-0.0, 3.39, 24.43], [-6.4, 6.71, 25.86], [-4.77, 10.07, 25.77], [1.57, 5.43, 25.78], [-4.79, 8.02, 25.76], [-0.01, 3.27, 27.02], [-3.21, 6.72, 7.58], [-0.0, 10.08, 9.01], [-1.6, 6.72, 8.74], [-1.6, 2.11, 8.75], [-1.6, 4.6, 8.75], [-3.2, 6.72, 10.19], [-0.0, 10.08, 11.01], [-0.0, 6.72, 12.24], [-1.6, 3.36, 12.33], [-1.6, 5.4, 12.29], [1.6, 8.03, 12.28], [-3.2, 3.36, 13.58], [0.0, 6.72, 14.33], [0.0, 10.08, 15.64], [1.6, 6.72, 15.64], [-1.6, 2.05, 15.64], [-1.6, 4.67, 15.64], [0.0, 6.72, 16.94], [0.0, 10.08, 17.69], [0.0, 6.72, 19.0], [-1.6, 3.36, 19.0], [-1.6, 5.41, 19.0], [1.6, 8.03, 19.0], [0.0, 10.08, 20.3], [0.0, 6.72, 21.05], [-3.2, 3.36, 22.35], [1.62, 6.72, 22.36], [-1.6, 2.05, 22.36], [-1.6, 4.67, 22.36], [-0.01, 6.71, 23.63], [-3.18, 3.36, 24.4], [0.01, 6.71, 25.62], [-1.61, 3.37, 25.75], [-1.58, 5.46, 25.88], [1.56, 8.01, 25.83], [-3.26, 3.46, 26.99], [-1.82, 4.88, 52.74], [0.42, 5.91, 52.44], [-2.37, 5.06, 50.42], [-3.01, 7.39, 50.12], [-0.69, 4.47, 47.42], [-1.33, 6.8, 47.13], [-4.13, 5.97, 45.06], [-1.88, 7.0, 44.78], [-1.69, 4.94, 42.18], [0.55, 5.97, 41.88], [-2.25, 5.14, 39.83], [-2.88, 7.46, 39.53], [-0.69, 4.47, 36.94], [-1.33, 6.8, 36.65], [-4.13, 5.97, 34.58], [-1.88, 7.0, 34.3], [-1.46, 4.79, 31.74], [0.84, 5.95, 31.28], [-2.0, 5.0, 29.39], [-2.72, 7.22, 29.0], [-0.22, 8.24, 52.74], [-1.18, 2.55, 52.44], [-0.76, 8.42, 50.42], [-1.41, 10.75, 50.12], [0.91, 7.83, 47.42], [-2.93, 3.44, 47.13], [-2.52, 9.33, 45.06], [-3.48, 3.64, 44.78], [-0.09, 8.3, 42.18], [-1.05, 2.61, 41.88], [-0.64, 8.5, 39.83], [-1.28, 10.82, 39.53], [0.91, 7.83, 36.94], [-2.93, 3.44, 36.65], [-2.52, 9.33, 34.58], [-3.48, 3.64, 34.3], [0.02, 8.21, 31.71], [-1.0, 2.48, 31.59], [-0.61, 8.33, 29.33], [-0.95, 10.68, 28.72], [-5.83, 6.56, 52.74], [-3.58, 7.59, 52.44], [-6.37, 6.74, 50.42], [-0.61, 2.35, 50.12], [-4.7, 6.15, 47.42], [-5.33, 8.48, 47.13], [1.48, 7.65, 45.06], [0.52, 1.96, 44.78], [-5.69, 6.62, 42.18], [-3.45, 7.65, 41.88], [-6.25, 6.82, 39.83], [-0.48, 2.42, 39.53], [-4.7, 6.15, 36.94], [-5.33, 8.48, 36.65], [1.48, 7.65, 34.58], [0.52, 1.96, 34.3], [-5.52, 6.31, 32.17], [-3.52, 7.53, 31.23], [-6.3, 6.71, 28.4], [-0.45, 2.5, 28.82], [-4.22, 9.92, 52.74], [-1.98, 10.95, 52.44], [-4.77, 10.1, 50.42], [0.99, 5.71, 50.12], [-3.1, 9.51, 47.42], [-3.73, 11.84, 47.13], [-0.12, 4.29, 45.06], [2.12, 5.32, 44.78], [-4.09, 9.98, 42.18], [-1.85, 11.01, 41.88], [-4.65, 10.18, 39.83], [1.12, 5.78, 39.53], [-3.1, 9.51, 36.94], [-3.73, 11.84, 36.65], [-0.12, 4.29, 34.58], [2.12, 5.32, 34.3], [-4.13, 9.87, 31.69], [-1.91, 10.92, 31.45], [-4.67, 10.1, 29.39], [1.1, 5.67, 28.89]], "largest_force_eV_per_A": 0.033}, "notes_on_the_results": {"warnings": ["The slab of SnO₂ carries a field, by which its levels are put 0.14 eV lower at the interface than in its middle. The values are less sure for that.", "In r²SCAN's narrower gaps the two crystals' bands overlap, so charge that passes between them may make the offsets too small."]}, "run_times": ["structure search with the learned potential PET-MAD and D3 (188 atoms): 380 s on 16 vCPUs (AMD EPYC).", "r²SCAN+rVV10 potentials and edges of a bulk crystal in our DFT code, 2 runs (6 to 8 atoms): 6 s each on 16 vCPUs (Intel Xeon).", "HSE06 band edges of a bulk crystal in our DFT code, 2 runs (6 to 8 atoms): 5 to 6 s each on 16 vCPUs (AMD EPYC).", "r²SCAN+rVV10 relaxation of a slab in our DFT code, 3 runs (80 to 188 atoms): 41 to 319 s each on 16 vCPUs (AMD EPYC).", "r²SCAN+rVV10 single point of a slab in our DFT code (188 atoms): 252 s on 60 vCPUs (AMD EPYC).", "r²SCAN+rVV10 single point of a slab in our DFT code, 2 runs (80 to 108 atoms): 51 to 151 s each on 16 vCPUs (AMD EPYC, Intel Xeon)."]}